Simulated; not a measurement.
{"film": "amorphous In–Ga oxide (In:Ga = 1:2)", "defect": "one added F", "series": "Added F atoms in amorphous In–Ga oxide (In:Ga = 1:2), from site to site", "method": "Plane-wave PAW DFT in our DFT code, at the one k-point (¼, ¼, ¼) and at the film's own fixed lattice. r²SCAN found the structures, with the middle of a smooth cutoff at 330 eV in the searches and then at 540 eV. HSE06, DD-PBE0 and HISS are single points at those structures, at 510 eV. DD-PBE0 has 1/ε∞ = 0.284 of exact exchange, by the film's calculated ε∞, and HISS is a double range-separated hybrid. An even number of electrons was relaxed without spin, and then tested for a lower magnetic state in r²SCAN, but not in the hybrids. \"HSE06, relaxed\" is no single point, but has each structure converged again in HSE06. At each charge DFT relaxed starting structures about the site. Where a first round of those gave a form of the wanted sort, with an even number of electrons, a learned potential proposed more. The lowest form of that sort was taken, which needn't be the lowest in the cell. Where hops were searched, it then settled, step by step, into any lower minimum that it reaches with its charge kept, either over less than 0.2 eV or, if that minimum is no hop away, by a way no higher than its lowest hop. The film wasn't annealed about it. Only the ion F⁻ was searched, between the film's atoms or in the place of an O that it pushes out. The first starts lay within about 3.5 Å of the chosen O, and were followed wherever they relaxed to. A hop moves the defect by over 1.5 Å, or changes which anions are bonded to each other. It keeps its charge all the way, and in r²SCAN has a barrier back of at least 0.15 eV. Ways on which the charge leaves for a band weren't aimed at, and don't count. A move of under 2.5 Å counts only if the ion both loses a metal and gains one. Changing places with an O was hardly searched. A hop may only cross the void that it's in, and leaving that can take several times as much, so the lowest doesn't show how mobile it is. A hop's barrier is r²SCAN's highest saddle over the start, with no zero-point energy or correction for images. Where it has several, those within 0.1 eV of that one were tested too, and some lower ones, as where its prefactor is large. Its rate adds the waiting time over any of them that lengthens the wait by a quarter or more in some method. An untested one may still be the slowest. A rate is along that one way, and counts no time in any minimum but the start. A hop's end may fall further. A single hop may be undone, so these aren't the activation energies of diffusion. Climbing-image nudged elastic bands (NEBs) ran towards the likeliest neighbouring minima. A saddle was sought at each hump, and any that converged was relaxed down both sides, until saddles, or NEBs with no hump, joined the two ends, or a few rounds had run. The lowest hops found are given, with each sort of end in turn. Rates are from harmonic transition-state theory with quantum modes and no thermal expansion, times Skodje and Truhlar's tunnelling factor for a parabolic barrier. A prefactor is one saddle's rate divided by exp(−barrier/kT), so it includes the zero-point energy, which the barrier leaves out. Every method's rate has r²SCAN's prefactor, in which any other mode within 15 cm⁻¹ of zero counts as 15. The modes are the whole cell's, at the lower cutoff. Structures and charges are r²SCAN's. A way that was still unjoined after a few rounds of NEBs was dropped, unless those put it under every joined hop, in which case more were run. In, Ga and Zn count as bonded to O, F or N within 2.65, 2.35 and 2.5 Å, and to Cl within 0.35 more. Two anions are bonded within 2.1 Å, or 2.3 with Cl. A metal's count of O leaves out an added O₂. Its bond to O is broken or made if it passes that length by 0.15 Å on both sides.", "film's_making": "The film is modelled by 8 cubic, periodic and stoichiometric cells of 180 atoms, with no surface and no hydrogen of their own. A learned potential cooled each from a melt, at 10 K/ps from 1,900 to 700 K, at no pressure. r²SCAN relaxed the cells to zero pressure, though a cube keeps a shear stress of about 1 GPa, and aged them: it put a vacancy (neutral, and +2) or a proton at each O, or a hydride beside each metal atom, relaxed, undid that and relaxed again, and kept any form that was over 0.04 eV lower with no O–O or metal–metal bond. A wider search can still find lower ones. A sputtered or ALD film isn't made so, and its structure may differ.", "known_errors": "At 14 sites of seven such defects in two compositions, r²SCAN's search was repeated with about twice the starts and paths. Two, of F and Cl in an O's place, found lower starts and hadn't ended. Of the others' 14 lowest barriers, eight stayed within 0.05 eV, and six fell, by 3 to 23%, so a lower hop is often missed. Converged again in cells four times as large, in r²SCAN at the lower cutoff, 13 barriers moved by 0.06 eV (root mean square; 4% of their mean), and one of them by about 20%. Another, which moves 26 atoms, didn't converge there. At the same structures, 94 r²SCAN barriers, none of them O₂'s, differed in VASP by 0.05 eV (root mean square; 4% of their mean), and the oxide ion's by 9%. Against the RPA at the same structures, 131 barriers of F, Cl, N₂ and the oxide ion differed by 8% in r²SCAN, 4% in HSE06, 5% in DD-PBE0 and 14% in HISS (root mean squares, over their mean of 1.3 eV). These defects' prefactors weren't tested, and nor was the harmonic approximation.", "lab_check": "We know of no measured barrier or rate that is surely this defect's, so these values are unchecked.", "cell": {"atoms": "In24 Ga48 O108", "side_Å": 12.97, "film's_density_g/cm³": 5.82}, "site": "cell 3, site 99, an O that was chosen at random, apart from its cell's others", "charges": [{"charge": "−1", "start": {"it_is": "a fluoride ion", "its_anions": [{"atom": "F", "its_metals_(and_how_many_O_each_has)": "Ga at 1.95 Å (4 O), In at 2.13 Å (5 O)", "Bader_charge_e": -0.79}]}, "search": "21 relaxations at neighbouring places, 24 NEBs and 26 saddles, some of which may be the same", "hops": [{"hop": "F moves to another place", "its_move_Å": 2.87, "its_metals": {"kept": "none", "lost": "InGa", "gained": "Ga2"}, "saddles_on_the_way": 2, "film's_change": {"furthest_move": "F by 2.87 Å", "move_over_0.5_Å": "1 F and 5 O", "bonds_broken": "2 In–O and 1 Ga–O", "bonds_made": "2 In–O and 3 Ga–O"}, "saddle": {"its_unstable_mode_moves_most": "O", "its_anions": [{"atom": "F", "its_metals_(and_how_many_O_each_has)": "Ga at 1.85 Å (3 O), Ga at 2.20 Å (4 O)", "Bader_charge_e": -0.79}], "moving_O's_metals": "Ga at 1.86 Å (4 O), Ga at 1.87 Å (4 O), In at 2.45 Å (6 O)", "atoms_within_3.5_Å_of_the_moving_O_xyz": "O 0.00 0.00 0.00; Ga 1.11 -0.97 -1.12; Ga -1.84 0.34 0.10; In 0.54 1.11 2.12; F 1.00 1.02 -2.03; Ga 0.69 2.31 -0.74; O -1.64 0.27 2.00; O 0.16 2.75 0.91; O 2.49 0.42 1.46; O -2.13 1.97 -0.66; O 1.55 -2.62 -0.28; O 0.20 -1.68 -2.60; O -1.50 -2.70 -0.51; O 2.91 -0.46 -1.44; O -3.26 -0.71 -0.53; Ga 3.39 0.81 -0.16", "imaginary_wavenumber_cm⁻¹": 93}, "end": {"it_is": "a fluoride ion", "its_anions": [{"atom": "F", "its_metals_(and_how_many_O_each_has)": "Ga at 1.87 Å (4 O), Ga at 1.96 Å (4 O)", "Bader_charge_e": -0.79}]}, "end_over_the_start_eV": {"r²SCAN": 0.74, "HSE06": 0.82, "DD-PBE0": 0.85, "HISS": 1.03, "HSE06, relaxed": 0.8}, "barrier_eV": {"r²SCAN": 0.9, "HSE06": 1.0, "DD-PBE0": 1.03, "HISS": 1.19, "HSE06, relaxed": 0.99}, "barrier's_range_across_methods": {"eV": 0.29, "percent_of_their_mean": 29}, "zero-point_change_eV": -0.04, "rates": {"100 °C": {"prefactor_THz": 67.0, "log10_of_the_rate_per_second": {"r²SCAN": 1.7, "HSE06": 0.4, "DD-PBE0": -0.1, "HISS": -2.3, "HSE06, relaxed": 0.4}, "range_in_decades": 4.0}, "250 °C": {"prefactor_THz": 60.0, "log10_of_the_rate_per_second": {"r²SCAN": 5.1, "HSE06": 4.2, "DD-PBE0": 3.9, "HISS": 2.3, "HSE06, relaxed": 4.2}, "range_in_decades": 2.8}, "400 °C": {"prefactor_THz": 57.0, "log10_of_the_rate_per_second": {"r²SCAN": 7.0, "HSE06": 6.3, "DD-PBE0": 6.1, "HISS": 4.8, "HSE06, relaxed": 6.3}, "range_in_decades": 2.2}}}, {"hop": "F moves to another place", "its_move_Å": 3.0, "its_metals": {"kept": "Ga", "lost": "In", "gained": "Ga"}, "saddles_on_the_way": 1, "film's_change": {"furthest_move": "F by 3.00 Å", "move_over_0.5_Å": "1 F and 3 O", "bonds_broken": "1 Ga–O", "bonds_made": "2 In–O"}, "saddle": {"its_unstable_mode_moves_most": "F", "its_anions": [{"atom": "F", "its_metals_(and_how_many_O_each_has)": "Ga at 1.84 Å (4 O), Ga at 2.35 Å (5 O)", "Bader_charge_e": -0.8}], "atoms_within_3.5_Å_of_the_moving_F_xyz": "F 0.00 0.00 0.00; Ga 0.04 0.52 1.77; O -0.73 -0.85 -1.88; Ga -1.92 0.60 -1.20; O 1.92 0.90 1.18; O -0.79 -1.08 2.17; O -1.33 1.73 1.42; Ga 0.56 0.36 -2.52; In 0.30 -2.49 -0.86; O 2.18 0.44 -1.75; O -0.65 1.81 -2.14; O -2.93 -0.42 -0.02; O 2.48 -1.93 0.12; Ga 2.72 1.61 -0.40", "imaginary_wavenumber_cm⁻¹": 147}, "end": {"it_is": "a fluoride ion", "its_anions": [{"atom": "F", "its_metals_(and_how_many_O_each_has)": "Ga at 1.96 Å (4 O), Ga at 1.96 Å (5 O)", "Bader_charge_e": -0.8}]}, "end_over_the_start_eV": {"r²SCAN": 0.57, "HSE06": 0.64, "DD-PBE0": 0.67, "HISS": 0.8, "HSE06, relaxed": 0.63}, "barrier_eV": {"r²SCAN": 1.22, "HSE06": 1.23, "DD-PBE0": 1.23, "HISS": 1.27, "HSE06, relaxed": 1.22}, "barrier's_range_across_methods": {"eV": 0.05, "percent_of_their_mean": 4}, "zero-point_change_eV": -0.01, "rates": {"100 °C": {"prefactor_THz": 310.0, "log10_of_the_rate_per_second": {"r²SCAN": -2.0, "HSE06": -2.1, "DD-PBE0": -2.1, "HISS": -2.6, "HSE06, relaxed": -2.0}, "range_in_decades": 0.6}, "250 °C": {"prefactor_THz": 360.0, "log10_of_the_rate_per_second": {"r²SCAN": 2.8, "HSE06": 2.7, "DD-PBE0": 2.7, "HISS": 2.3, "HSE06, relaxed": 2.8}, "range_in_decades": 0.4}, "400 °C": {"prefactor_THz": 380.0, "log10_of_the_rate_per_second": {"r²SCAN": 5.4, "HSE06": 5.4, "DD-PBE0": 5.4, "HISS": 5.1, "HSE06, relaxed": 5.4}, "range_in_decades": 0.3}}}], "barriers_of_the_other_hops_that_were_found,_in_r²SCAN_at_the_lower_cutoff_eV": [1.52, 1.73, 1.86, 2.49]}], "note_on_the_runs": "A run of rough relaxations has up to four, with the time of all and the steps of the longest.", "run_times": ["rough r²SCAN relaxations of a search, in our DFT code, 6 runs (181 atoms): 190 to 1,072 s each on 4 vCPUs (AMD EPYC, AMD EPYC 9755, Intel Xeon).", "rough r²SCAN bands, with their saddles and descents, in our DFT code, 24 runs (181 atoms): 477 to 5,437 s each on 4 vCPUs (AMD EPYC, AMD EPYC 9755, Intel Xeon).", "r²SCAN saddle search and single point, in our DFT code, 2 runs (181 atoms): 385 to 412 s each on 8 vCPUs (AMD EPYC 9755, Intel Xeon 6975P-C).", "single points in HSE06, DD-PBE0, HISS, with the search for lower states, in our DFT code, 4 runs (181 atoms): 39 to 40 s each on one H100.", "HSE06 saddle search and single point, in our DFT code, 2 runs (181 atoms): 31 to 34 s each on one H100.", "r²SCAN relaxation and single point, in our DFT code, 2 runs (181 atoms): 315 to 396 s each on 8 vCPUs (AMD EPYC 9755).", "HSE06 relaxation and single point, in our DFT code, 2 runs (181 atoms): 22 to 35 s each on one H100.", "the whole cell's rough r²SCAN force constants, by finite differences, in our DFT code, 4 runs (181 atoms): 221 to 273 s each on one H100.", "single points in r²SCAN, HSE06, DD-PBE0, HISS, with the search for lower states, in our DFT code, 2 runs (181 atoms): 40 to 52 s each on one H100."]}